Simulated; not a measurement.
{"formula": "Y2NiSb", "space_group": "Pnma", "property": "plasma frequency and Fermi velocity", "method": {"name": "r²SCAN", "program": "The DFT code and BoltzTraP2 26.3.1", "known_error": "In our tests on 28 metals, its plasma frequencies missed the measured ones by 13% in the median and were mostly too high, most of all in the magnets Fe and FeSn, at 1.7 and 2.6 times the measured."}, "notes": ["BoltzTraP2 interpolated the bands from 649 irreducible k-points. The sums over the Fermi surface are at 300 K, without spin–orbit coupling. The plasma frequency is Drude's, unscreened. All electrons are taken to have one mean free path λ, which isn't calculated. Correlations that make electrons heavier are left out.", "These are the figures of the magnetic order that is given, and can change much with that order."], "caution": "The crystal's structure or ground state is in some doubt; see the notes after the results.", "values": {"plasma_frequency_eV": 1.93, "rms_fermi_velocity_1e5_m_per_s": 2.05, "resistivity_times_mean_free_path_1e-16_ohm_m2": 30.0, "lowest_plasma_frequency_eV": 1.73, "highest_plasma_frequency_eV": 2.23, "resistivity_times_mean_free_path_along_best_axis_1e-16_ohm_m2": 22.4, "resistivity_times_mean_free_path_along_worst_axis_1e-16_ohm_m2": 39.2, "spin_polarisation_of_current_percent": -8}, "structure": {"cell": {"a": 7.861, "b": 4.292, "c": 11.473}, "sites": [["Y", "4c", 0.0363, 0.25, 0.1998], ["Y", "4c", 0.2845, 0.25, 0.9501], ["Ni", "4c", 0.4296, 0.25, 0.5238], ["Sb", "4c", 0.1653, 0.25, 0.6598]], "relaxed_in": "r²SCAN", "starting_structure": "a guess, made by putting other elements into another crystal's structure, and relaxing or resizing it with learned potentials"}, "ground_state": {"method": "r²SCAN", "program": "dft", "energy_above_hull_meV_per_atom": 6, "magnetic_order": "ferromagnetic", "kind_of_order_is_decided_in_this_method": false}, "notes_on_the_results": {"notes": ["The plasma frequency is 2.23 eV along b, 1.79 along a and 1.73 along c, with a root mean square of 1.93.", "The resistivity times λ is 22.4 × 10⁻¹⁶ Ω m² along b, 33.2 along a and 39.2 along c, with a harmonic mean of 30.0.", "The mean plasma frequency is 1.31 eV for the majority spin and 1.42 eV for the minority spin, which add in squares. In these sums the two spins have 0.26 and 0.56 states per eV and atom, with root-mean-square velocities of 2.45 and 1.83 × 10⁵ m/s. With one relaxation time, the current's spin polarisation is 8%, in favour of the minority spin.", "The remaining notes are on the crystal's structure and ground state.", "The magnetic order is undecided, since a rougher run with opposed spins, which are slight within the atomic spheres, ended near or below parallel spins and wasn't followed up. DFT often gives a metal weak moments that the real one lacks, so this one's may not be real."]}, "run_times": {"this_property": ["r²SCAN single point with band energies, 8 runs (16 atoms, 240 k-points, spin-polarised): from 43 s (bands at 46 k-points) to 2.1 min (bands at 320 k-points) on 16 vCPUs (AMD EPYC), summing to 11 min.", "BoltzTraP2, band interpolation and Boltzmann transport, 4 runs (16 atoms): from 5 s (16 bands, 46 irreducible k-points) to 9 s (20 bands, 649 irreducible k-points) on 4 vCPUs (AMD EPYC), summing to 25 s.", "Together these used 2.9 vCPU-hours."]}}